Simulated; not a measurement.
{"formula": "Y4(Te4O10)(SO4)4", "space_group": "P-1", "property": "elastic stiffness", "method": {"name": "r²SCAN, from the stresses under strains of about 1% with the atoms relaxed, at 0 K", "program": "dft", "known_error": "In our tests of r²SCAN on semiconductors and insulators without moments, the bulk modulus was typically 6% from the measured one (167 crystals), and the shear modulus 4%, mostly too high (57)."}, "notes": ["The constants are the independent ones, in Voigt's notation, with x along a and y in the plane of a and b.", "The first three moduli are a polycrystal's, as Hill's means of Reuss's and Voigt's bounds, and they give the sound speeds and the Debye temperature. The hydrostatic bulk modulus is a single crystal's, in the limit of zero pressure. The minimum conductivity is Cahill's estimate of what vibrations alone would carry in the same solid fully disordered, at high temperature, and isn't the crystal's.", "An elastically stable crystal can still have unstable vibrations.", "The values leave out spin–orbit coupling.", "The remaining notes are on the crystal's structure and ground state.", "The gap in r²SCAN is typically 20 to 30% too narrow, by our tests."], "values": {"bulk_modulus_GPa": 24.7, "shear_modulus_GPa": 22.0, "young_modulus_GPa": 50.9, "poisson_ratio": 0.16, "elastically_stable": true, "elastic_constants_GPa": {"C11": 60.3, "C12": 33.3, "C13": -9.2, "C22": 66.4, "C23": 2.2, "C33": 75.8, "C44": 13.8, "C55": 20.0, "C66": 32.5, "C14": -4.4, "C15": -1.2, "C16": 13.6, "C24": -1.9, "C25": -3.9, "C26": 13.2, "C34": -7.2, "C35": -3.2, "C36": 8.0, "C45": -1.2, "C46": -0.2, "C56": -0.3}, "density_g_per_cm3": 4.07, "hydrostatic_bulk_modulus_GPa": 21.1, "bulk_modulus_bounds_GPa": [21.1, 28.3], "shear_modulus_bounds_GPa": [19.0, 25.0], "universal_anisotropy_index": 1.9, "bulk_over_shear_modulus": 1.12, "young_moduli_along_x_y_z_GPa": [38.3, 46.0, 64.6], "linear_compressibilities_along_x_y_z_per_TPa": [19.8, 8.63, 19.0], "longitudinal_sound_speed_km_per_s": 3.64, "transverse_sound_speed_km_per_s": 2.32, "mean_sound_speed_km_per_s": 2.55, "debye_temperature_K": 307, "minimum_lattice_thermal_conductivity_W_per_m_K": 0.75}, "structure": {"cell": {"a": 5.409, "b": 8.323, "c": 13.387, "alpha": 88.66, "beta": 87.47, "gamma": 72.68}, "sites": [["Y", "2i", 0.0947, 0.2302, 0.3794], ["Y", "2i", 0.235, 0.2239, 0.8737], ["Te", "2i", 0.4484, 0.5724, 0.3626], ["Te", "2i", 0.458, 0.4465, 0.1157], ["S", "2i", 0.1115, 0.0852, 0.1261], ["S", "2i", 0.2688, 0.0786, 0.6213], ["O", "2i", 0.0487, 0.1886, 0.2176], ["O", "2i", 0.1069, 0.9788, 0.8939], ["O", "2i", 0.1316, 0.588, 0.1318], ["O", "2i", 0.1472, 0.1652, 0.7137], ["O", "2i", 0.1543, 0.9458, 0.5967], ["O", "2i", 0.154, 0.1965, 0.0439], ["O", "2i", 0.2204, 0.2065, 0.5396], ["O", "2i", 0.2581, 0.5638, 0.5781], ["O", "2i", 0.3087, 0.4033, 0.3314], ["O", "2i", 0.3498, 0.9449, 0.1393], ["O", "2i", 0.3918, 0.4065, 0.9623], ["O", "2i", 0.4114, 0.4202, 0.773], ["O", "2i", 0.45, 0.9922, 0.3669]], "relaxed_in": "r²SCAN", "starting_structure": "a guess, made by putting other elements into another crystal's structure, and relaxing or resizing it with learned potentials"}, "ground_state": {"method": "r²SCAN", "program": "dft", "energy_above_hull_meV_per_atom": 0, "magnetic_order": "none"}, "run_times": {"this_property": ["r²SCAN relaxation in a fixed cell for the elastic constants, 13 runs (38 atoms, 40 k-points): from 30 s (4 steps) to 83 s (8 steps) on 16 vCPUs (AMD EPYC), summing to 14 min."]}}